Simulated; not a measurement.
{"formula": "FrTlCuF6", "space_group": "Imma", "property": "effective masses", "method": {"name": "r²SCAN without spin–orbit coupling or phonons, as the bare bands' conductivity masses, averaged over each edge's carriers at 300 K", "program": "The DFT code and BoltzTraP2 26.3.1"}, "notes": ["A carrier's mass is the harmonic mean over directions.", "The distance to the next band is the least at one k-point, among the states within 0.1 eV of the edge.", "The moments are held in their order, which a real crystal may have lost at 300 K. Another order, even of nearly the same energy, can halve or double a heavy mass.", "Values are capped at 50 mₑ. A heavier mass is only rough, and the interpolation's noise can make it far too light.", "The remaining notes are on the crystal's structure and ground state.", "Nearly all the compounds of Fr from which the hull is built are copies of like elements' compounds, so a missing competing phase is likelier than usual.", "r²SCAN can choose the wrong magnetic order, or give one to a crystal that really has none."], "caution": "Some of these results are doubtful; see the notes after them.", "structure": {"cell": {"a": 7.319, "b": 8.044, "c": 10.953}, "sites": [["Fr", "4e", 0, 0.25, 0.5945], ["Tl", "4a", 0, 0, 0], ["Cu", "4c", 0.25, 0.25, 0.25], ["F", "4e", 0, 0.25, 0.285], ["F", "4e", 0, 0.25, 0.9096], ["F", "16j", 0.2217, 0.0676, 0.1183]], "relaxed_in": "r²SCAN", "starting_structure": "a guess, made by putting other elements into another crystal's structure, with its cell estimated from like compounds, by learned potentials and a fit to DFT's volumes"}, "values": {"electron_mass_mₑ": 1.7, "electron_masses_by_direction_mₑ": {"along c": 1.6, "along b": 1.7, "along a": 1.9}, "electron_density_of_states_mass_mₑ": 1.6, "effective_density_of_conduction_states_at_300_K_per_cm3": 5.1e+19, "distance_to_the_next_conduction_band_of_its_spin_eV": 0.18, "hole_mass_mₑ": 3.2, "hole_masses_by_direction_mₑ": {"along c": 1.8, "along b": 2.6, "along a": "over 50"}, "hole_density_of_states_mass_mₑ": 4.8, "effective_density_of_valence_states_at_300_K_per_cm3": 2.6e+20, "distance_to_the_next_valence_band_of_its_spin_eV": 0.12}, "ground_state": {"method": "r²SCAN", "program": "dft", "energy_above_hull_meV_per_atom": 0, "magnetic_order": "antiferromagnetic"}, "notes_on_the_results": {"notes": ["Holes: 1.82 mₑ along c, 2.61 along b and 820 along a, with a harmonic mean of 3.21. Their density-of-states mass, with all bands and valleys, is 4.77 mₑ. At the edge's own wavevector, the next band of its spin lies 0.31 eV lower. Among the states within 0.1 eV of the edge, that vertical distance falls to about 0.12 eV.", "The gap of these bands, 0.74 eV, is well under HSE06's, 3.10, but HSE06 can overstate the gaps of such compounds, so either may be the nearer.", "The magnetic cell is twice as large as the crystal's primitive cell. That folds the bands, so the next band can be the same one, brought from another wavevector.", "The remaining notes are on the crystal's structure and ground state.", "Without a U, the gap in r²SCAN of a compound with moments on an open d shell can be several times too narrow."], "on_the_method": {"known_error": "We have no test on magnets or on bands as narrow as its holes', whose masses depend strongly on the functional, and whose real carriers often hop as small polarons."}}, "run_times": {"this_property": ["r²SCAN single point with band energies, 7 runs (36 atoms, 72 k-points, spin-polarised): from 25 s (bands at 1 k-point) to 9.8 min (bands at 320 k-points) on 16 vCPUs, summing to 26 min.", "BoltzTraP2, band interpolation and Boltzmann transport (36 atoms, 8 bands, 248 irreducible k-points): 5 s on 4 vCPUs (AMD EPYC).", "Together these used 6.9 vCPU-hours."]}}